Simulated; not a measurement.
{"subject": "Diffusion of the Ru interstitial along the Σ3 (112)[1-10] symmetric tilt boundary of RuAl (CsCl type)", "series": ["Interstitials diffusing along the Σ3 (112)[1-10] symmetric tilt boundary of RuAl (CsCl type), in which the moving element changes", "Diffusion of the Ru interstitial along grain boundaries of RuAl (CsCl type), in which the boundary changes"], "method": "Plane-wave PAW r²SCAN in our DFT code, at a cutoff of 450 eV, with no spin–orbit coupling, zero-point energy, tunnelling or entropy. The periodic cell has 176 sites and one defect, 9.9 Å from its images. Its size is fixed, as are the atoms at its second boundary, 13.5 Å away. The perfect crystal's cell has 128 sites, and meshes that are about as dense. A learned potential proposed the defect's forms and the hops between them, some of several atoms at once, within about 4.5 Å of the boundary. An optimiser of ours then relaxed on r²SCAN's forces the forms that might be lowest, and the forms and saddles of the lowest routes, aiming at 0.03 eV/Å, on 4 k-points and with a Gaussian smearing of 0.25 eV. Those runs had no spin. Hops in which atoms pass from site to site in a ring round the cell, or that take an antisite about half its width from the rest of the defect, were left out. Each relaxed hop was traced from end to end, in steps that move no atom by more than about 1 Å, so a short one may have no points but its ends and its top. No frequencies were calculated. Each energy is a single point on 24 k-points, with a search for lower electronic states, extrapolated from a smearing of 0.15 eV. There the program solves a few k-points and interpolates to the rest, and the search's trials take a coarser mesh. The other methods are such single points on r²SCAN's deciding structures, on 24 k-points, scaled to their own volume of RuAl: PBEsol (360 eV, lengths × 0.9975) and RPBE (360 eV, lengths × 1.0131). Lengths, charges and moments are r²SCAN's. A route is a chain of hops that carries the defect on without end, at least partly along the named direction, and its migration barrier is its highest point over that defect's lowest form. Forms with Ru on the other element's site, beside an extra atom of that, were sought too, and a barrier counts from one if it's lowest. Hops to them weren't sought systematically, though any that turned up count, and that atom wasn't followed away. The clean boundary has the crystal's composition, and a strongly bound defect may mean that a real one doesn't. Each migration barrier counts from the lowest state in its own cell, so where the boundary binds the mover it can have a higher one than the crystal and still carry more.", "known_errors": "In random cases without a gap, a second search, twice as hard and on another potential, changed the easiest direction's value by 0.03 eV on average (2% of the mean value), and by over 0.1 eV in 4 of 32, and the other direction's by 0.02 eV on average (1% of the mean value), and by over 0.1 eV in 3 of 32. In tests, mostly of metals' grain boundaries, a new search in a cell of about twice the area changed the easiest direction's value by 0.15 eV on average (8% of the mean value), and by over 0.1 eV in 7 of 12, and the other direction's by 0.13 eV on average (6% of the mean value), and by over 0.1 eV in 3 of 11. One ordered boundary or interface at 0 K isn't a real one, which is more disordered and has many routes.", "lab_check": "Too few measurements could be compared to pass or fail our migration barriers in conducting compounds. The mean error of r²SCAN was 1.56 eV for 3 loosely measured activation energies of guests in films of TiN (205% of their size, with all of ours too high). Such measurements disagree widely, and a film may have open gaps between its grains.", "clean_boundary": {"method": "r²SCAN", "crystal": "CsCl type", "sigma": 3, "disorientation_deg": 60.0, "energy_J_m2": 0.633, "excess_volume_A": 0.14, "work_of_separation_J_m2": 4.86, "roomiest_hole_radius_A": 1.87, "roomiest_hole_radius_in_the_bulk_A": 1.67, "repeat_in_coincidence_cells": 1, "found_by": "A search of 1,492 trials on interatomic potentials, ranked by the learned PET-MAD, varied the grains' slide, the boundary's number of atoms and its repeat, at the crystal's composition. r²SCAN relaxed the lowest candidates, and this is the lowest of those that ended soundly, or the simplest that ties with it."}, "doubts": ["Some of these results are doubtful; see the notes after them."], "in_the_perfect_crystal": [{"defect": "the Ru interstitial", "searched": {"PET-MAD": {"starts": 88, "forms": 2, "paths": 24}, "r²SCAN": {"forms": 2, "paths": 1}}, "forms": [{"form": "A", "atoms_between_sites": ["Ru", "Ru"], "Ru_atom_farthest_off_a_site": {"neighbours_A": {"Ru": [2.31, 2.36], "Al": [2.44, 2.44, 2.44, 2.44]}, "next_atom_beyond_those_A": 3.05, "Voronoi_volume_A3": 13.1, "from_the_nearest_Ru_site_A": 1.16, "Bader_charge_e": -1.37}, "host_atoms_well_off_their_sites": 2, "over_the_lowest_form_eV": {"r²SCAN": 0.0}}], "main_hops": [{"hop": 1, "between_forms": ["A", "A"], "atoms_that_move_A": [["Ru", 1.3], ["Ru", 1.3], ["Ru", 1.16], ["Ru", 1.16], ["Ru", 1.06]], "Ru_at_the_top": {"neighbours_A": {"Ru": [2.34, 2.37], "Al": [2.47, 2.47, 2.47, 2.47]}, "next_atom_beyond_those_A": 3.0, "Voronoi_volume_A3": 13.3, "Bader_charge_e": -1.35}, "top_over_its_two_ends_eV": {"r²SCAN": [0.07, 0.07]}, "top_over_the_lowest_form_eV": {"r²SCAN": 0.07}}], "lowest_route_in_any_direction": {"hops_in_a_repeat": 1, "repeat_A": 5.97, "highest_hop": 1, "migration_barrier_eV": {"r²SCAN": 0.07, "PBEsol": 0.07, "RPBE": 0.06}}}], "at_the_boundary": [{"defect": "the Ru interstitial", "searched": {"PET-MAD": {"starts": 204, "forms": 19, "paths": 613}, "r²SCAN": {"forms": 8, "paths": 15, "further_tops_looked_at": 11}}, "forms": [{"form": "A", "antisites": ["Ru on Al"], "atoms_between_sites": ["Al", "Al"], "Ru_atom_farthest_off_a_site": {"height_A": 0.0, "neighbours_A": {"Ru": [2.47, 2.59, 2.59, 2.59, 2.59, 2.61, 2.61, 2.62], "Al": [2.95, 2.95, 3.06, 3.06, 3.18, 3.28, 3.28]}, "next_atom_beyond_those_A": 4.15, "Voronoi_volume_A3": 13.6, "from_the_nearest_Ru_site_A": 2.52, "moment_muB": -0.0}, "host_atoms_well_off_their_sites": 3, "over_the_lowest_form_eV": {"r²SCAN": 0.0}}, {"form": "B", "atoms_between_sites": ["Ru"], "Ru_atom_farthest_off_a_site": {"height_A": 0.0, "neighbours_A": {"Al": [2.19, 2.19, 2.4], "Ru": [2.29]}, "next_atom_beyond_those_A": 2.88, "Voronoi_volume_A3": 12.8, "from_the_nearest_Ru_site_A": 1.72, "moment_muB": -0.05}, "host_atoms_well_off_their_sites": 1, "over_the_lowest_form_eV": {"r²SCAN": 0.26}}, {"form": "C", "atoms_between_sites": ["Ru"], "Ru_atom_farthest_off_a_site": {"height_A": 0.0, "neighbours_A": {"Al": [2.22, 2.22, 2.49, 2.49], "Ru": [2.36, 2.36, 2.77, 2.77]}, "next_atom_beyond_those_A": 3.17, "Voronoi_volume_A3": 12.0, "from_the_nearest_Ru_site_A": 2.08, "Bader_charge_e": -1.75}, "host_atoms_well_off_their_sites": 1, "over_the_lowest_form_eV": {"r²SCAN": 0.31}}, {"form": "D", "atoms_between_sites": ["Ru"], "Ru_atom_farthest_off_a_site": {"height_A": 0.0, "neighbours_A": {"Al": [2.3, 2.31, 2.46, 2.47], "Ru": [2.32, 2.32]}, "next_atom_beyond_those_A": 3.03, "Voronoi_volume_A3": 12.6, "from_the_nearest_Ru_site_A": 1.76, "Bader_charge_e": -1.68, "moment_muB": 0.0}, "host_atoms_well_off_their_sites": 1, "over_the_lowest_form_eV": {"r²SCAN": 0.33}}, {"form": "E", "atoms_between_sites": ["Ru"], "Ru_atom_farthest_off_a_site": {"height_A": 0.0, "neighbours_A": {"Ru": [2.21, 2.25, 2.25], "Al": [2.45, 2.45, 2.56]}, "next_atom_beyond_those_A": 2.86, "Voronoi_volume_A3": 12.3, "from_the_nearest_Ru_site_A": 1.61, "Bader_charge_e": -1.28, "moment_muB": 0.0}, "host_atoms_well_off_their_sites": 1, "over_the_lowest_form_eV": {"r²SCAN": 0.48}}, {"form": "F", "atoms_between_sites": ["Ru", "Ru"], "Ru_atom_farthest_off_a_site": {"height_A": 0.0, "neighbours_A": {"Ru": [2.23, 2.38, 2.38], "Al": [2.35, 2.35]}, "next_atom_beyond_those_A": 2.72, "Voronoi_volume_A3": 12.6, "from_the_nearest_Ru_site_A": 1.13, "Bader_charge_e": -1.41, "moment_muB": 0.1}, "host_atoms_well_off_their_sites": 2, "over_the_lowest_form_eV": {"r²SCAN": 0.5}}, {"form": "G", "atoms_between_sites": ["Al", "Ru"], "Ru_atom_farthest_off_a_site": {"height_A": 0.0, "neighbours_A": {"Al": [2.22, 2.48, 2.48], "Ru": [2.24, 2.25]}, "next_atom_beyond_those_A": 2.83, "Voronoi_volume_A3": 12.8, "from_the_nearest_Ru_site_A": 1.67, "moment_muB": 0.0}, "host_atoms_well_off_their_sites": 1, "over_the_lowest_form_eV": {"r²SCAN": 0.55}}, {"form": "H", "atoms_between_sites": ["Ru", "Ru"], "Ru_atom_farthest_off_a_site": {"height_A": 1.38, "neighbours_A": {"Ru": [2.24, 2.35, 2.5, 2.73], "Al": [2.27, 2.35]}, "next_atom_beyond_those_A": 2.82, "Voronoi_volume_A3": 12.3, "from_the_nearest_Ru_site_A": 1.13, "Bader_charge_e": -1.23}, "host_atoms_well_off_their_sites": 2, "over_the_lowest_form_eV": {"r²SCAN": 1.1}}], "main_hops": [{"hop": 1, "between_forms": ["F", "B"], "atoms_that_move_A": [["Ru", 1.21]], "Ru_at_the_top": {"height_A": 0.0, "neighbours_A": {"Ru": [2.23, 2.38, 2.38], "Al": [2.35, 2.35]}, "next_atom_beyond_those_A": 2.72, "Voronoi_volume_A3": 12.6, "Bader_charge_e": -1.41, "moment_muB": 0.1}, "top": "Its higher end, as no barrier was found between the two.", "top_over_its_two_ends_eV": {"r²SCAN": [0.0, 0.24]}, "top_over_the_lowest_form_eV": {"r²SCAN": 0.5}}, {"hop": 2, "between_forms": ["B", "D"], "atoms_that_move_A": [["Ru", 1.49]], "Ru_at_the_top": {"height_A": 0.0, "neighbours_A": {"Al": [2.17, 2.17, 2.5, 2.7], "Ru": [2.48, 2.55, 2.55, 2.64]}, "next_atom_beyond_those_A": 3.16, "Voronoi_volume_A3": 12.3, "Bader_charge_e": -1.52, "moment_muB": 0.04}, "top_over_its_two_ends_eV": {"r²SCAN": [0.24, 0.18]}, "top_over_the_lowest_form_eV": {"r²SCAN": 0.51}}, {"hop": 3, "between_forms": ["F", "E"], "atoms_that_move_A": [["Ru", 0.7]], "Ru_at_the_top": {"height_A": 0.0, "neighbours_A": {"Ru": [2.2, 2.76, 2.76], "Al": [2.39, 2.39, 2.52, 2.81, 2.81]}, "next_atom_beyond_those_A": 2.95, "Voronoi_volume_A3": 13.4, "Bader_charge_e": -1.48, "moment_muB": -0.0}, "top_over_its_two_ends_eV": {"r²SCAN": [0.01, 0.02]}, "top_over_the_lowest_form_eV": {"r²SCAN": 0.51}}, {"hop": 4, "between_forms": ["G", "D"], "atoms_that_move_A": [["Ru", 0.82]], "Ru_at_the_top": {"height_A": 0.0, "neighbours_A": {"Al": [2.28, 2.35, 2.35], "Ru": [2.32, 2.32]}, "next_atom_beyond_those_A": 2.71, "Voronoi_volume_A3": 12.5, "Bader_charge_e": -1.62, "moment_muB": 0.11}, "top_over_its_two_ends_eV": {"r²SCAN": [0.12, 0.34]}, "top_over_the_lowest_form_eV": {"r²SCAN": 0.67}}, {"hop": 5, "between_forms": ["G", "E"], "atoms_that_move_A": [["Ru", 1.77]], "Ru_at_the_top": {"height_A": 0.01, "neighbours_A": {"Ru": [2.25, 2.25, 2.3], "Al": [2.35]}, "next_atom_beyond_those_A": 2.81, "Voronoi_volume_A3": 13.6, "moment_muB": 0.07}, "top_over_its_two_ends_eV": {"r²SCAN": [0.59, 0.66]}, "top_over_the_lowest_form_eV": {"r²SCAN": 1.14}}], "lowest_route_along_[1-10]": {"hops_in_a_repeat": 4, "repeat_A": {"[1-10]": 4.22, "[11-1]": 0.0}, "highest_hop": 2, "migration_barrier_eV": {"r²SCAN": 0.51, "PBEsol": 0.53, "RPBE": 0.41}}, "lowest_route_along_[11-1]": {"hops_in_a_repeat": 5, "repeat_A": {"[1-10]": 0.0, "[11-1]": 5.17}, "highest_hop": 5, "migration_barrier_eV": {"r²SCAN": 1.14, "PBEsol": 1.17, "RPBE": 0.91}}}], "result": {"in the perfect crystal": {"migration_barrier_eV": {"r²SCAN": 0.07, "PBEsol": 0.07, "RPBE": 0.06}}, "along [1-10]": {"migration_barrier_eV": {"r²SCAN": 0.51, "PBEsol": 0.53, "RPBE": 0.41}}, "along [11-1]": {"migration_barrier_eV": {"r²SCAN": 1.14, "PBEsol": 1.17, "RPBE": 0.91}}, "easiest_direction_less_the_perfect_crystal_eV": {"r²SCAN": 0.43, "PBEsol": 0.46, "RPBE": 0.34}, "with_the_segregation_energy_counted": {"about": "That difference plus the segregation energy is the change in the activation energy of the flux that this defect carries, while it's dilute and in equilibrium with the perfect crystal. A strongly bound one soon fills its sites, and then gains less. Another defect may carry more."}, "second_code": "On the same structures and the relaxations' k-points, r²SCAN gives the easiest route a migration barrier of 0.51 eV in our DFT code and 0.50 eV in VASP, 2% apart.", "log10_rates": {"about": "The common logarithm of (kT/h) exp(−E/kT), per second, with that migration barrier as E. The prefactor is assumed, and entropies and correlation are left out, so it may be off by a few powers of ten. It's for a defect that is already there.", "at_100_C": {"easiest direction": {"r²SCAN": 6.0, "PBEsol": 5.7, "RPBE": 7.4, "spread": 1.7}, "perfect crystal": {"r²SCAN": 11.9, "PBEsol": 11.9, "RPBE": 12.1, "spread": 0.2}}, "at_400_C": {"easiest direction": {"r²SCAN": 9.3, "PBEsol": 9.2, "RPBE": 10.1, "spread": 0.9}, "perfect crystal": {"r²SCAN": 12.6, "PBEsol": 12.6, "RPBE": 12.7, "spread": 0.1}}}}, "structures": {"of": "the Ru interstitial, at the boundary, relaxed in r²SCAN", "cell_A": [[8.4373, 5.1668, 0.0], [-8.4373, 5.1668, 0.0], [0.0, 0.0, 27.0687]], "boundary_at_z_A": 13.53, "symbols": "Al Al Al Al Al Al Al Al Al Al Al Al Ru Ru Ru Ru Ru Ru Ru Ru Ru Ru Ru Ru Al Al Al Al Al Al Al Al Al Al Al Al Al Al Al Al Al Al Al Al Al Al Al Al Al Al Al Al Al Al Al Al Al Al Al Al Al Al Al Al Al Al Al Al Al Al Al Al Al Al Al Al Al Al Al Al Al Al Al Al Al Al Al Al Al Al Al Al Al Al Al Al Al Al Al Al Ru Ru Ru Ru Ru Ru Ru Ru Ru Ru Ru Ru Ru Ru Ru Ru Ru Ru Ru Ru Ru Ru Ru Ru Ru Ru Ru Ru Ru Ru Ru Ru Ru Ru Ru Ru Ru Ru Ru Ru Ru Ru Ru Ru Ru Ru Ru Ru Ru Ru Ru Ru Ru Ru Ru Ru Ru Ru Ru Ru Ru Ru Ru Ru Ru Ru Ru Ru Ru Ru Ru Ru Ru Ru Ru Ru Ru", "lowest_form_A": [[-3.16, 6.12, 0.0], [-1.06, 7.74, 1.36], [-1.06, 7.74, 25.71], [1.06, 0.95, 0.0], [3.16, 2.57, 1.36], [3.16, 2.57, 25.71], [1.06, 6.12, 0.0], [3.16, 7.74, 1.36], [3.16, 7.74, 25.71], [5.27, 6.12, 0.0], [7.38, 7.74, 1.36], [7.38, 7.74, 25.71], [-3.16, 8.68, 0.0], [-1.06, 10.3, 1.26], [-1.06, 10.3, 25.81], [1.06, 3.52, 0.0], [3.16, 5.14, 1.26], [3.16, 5.14, 25.81], [1.06, 8.68, 0.0], [3.16, 10.3, 1.26], [3.16, 10.3, 25.81], [5.27, 8.68, 0.0], [7.38, 10.3, 1.26], [7.38, 10.3, 25.81], [-3.17, 9.44, 2.5], [-1.06, 6.04, 3.72], [-3.17, 7.74, 4.9], [-1.06, 9.49, 6.14], [-3.17, 6.02, 7.33], [-1.05, 7.76, 8.54], [-3.18, 9.48, 9.75], [-0.94, 6.07, 10.89], [-3.23, 7.81, 12.16], [2.08, -1.12, 13.53], [-3.23, 7.82, 14.9], [-0.94, 6.07, 16.18], [-3.18, 9.48, 17.32], [-1.05, 7.76, 18.53], [-3.17, 6.02, 19.73], [-1.06, 9.49, 20.93], [-3.17, 7.74, 22.17], [-1.06, 6.04, 23.35], [-3.16, 9.44, 24.56], [1.05, 4.27, 2.5], [3.16, 0.88, 3.73], [1.05, 2.57, 4.9], [3.16, 4.33, 6.15], [1.06, 0.85, 7.34], [3.16, 2.61, 8.59], [1.07, 4.3, 9.75], [3.17, 0.91, 11.0], [1.08, 2.62, 12.16], [3.18, 4.24, 13.53], [1.08, 2.62, 14.9], [3.17, 0.91, 16.07], [1.07, 4.3, 17.32], [3.16, 2.61, 18.48], [1.06, 0.85, 19.73], [3.16, 4.33, 20.92], [1.05, 2.57, 22.17], [3.16, 0.88, 23.34], [1.05, 4.27, 24.57], [1.05, 9.44, 2.51], [3.16, 6.05, 3.73], [1.06, 7.74, 4.9], [3.17, 9.5, 6.15], [1.06, 6.02, 7.31], [3.17, 7.8, 8.59], [1.06, 9.47, 9.76], [3.16, 6.08, 11.01], [0.96, 7.64, 12.04], [4.28, 9.26, 13.53], [0.96, 7.64, 15.03], [3.15, 6.08, 16.06], [1.06, 9.47, 17.3], [3.16, 7.8, 18.48], [1.06, 6.02, 19.76], [3.17, 9.5, 20.92], [1.06, 7.74, 22.17], [3.16, 6.05, 23.34], [1.05, 9.44, 24.56], [5.27, 9.44, 2.5], [7.38, 6.04, 3.73], [5.27, 7.74, 4.9], [7.38, 9.49, 6.13], [5.27, 6.02, 7.32], [7.38, 7.76, 8.57], [5.28, 9.47, 9.76], [7.29, 6.11, 10.89], [5.38, 7.66, 12.05], [7.39, 9.36, 13.53], [5.38, 7.66, 15.02], [7.29, 6.11, 16.18], [5.28, 9.47, 17.31], [7.38, 7.76, 18.5], [5.27, 6.02, 19.75], [7.38, 9.49, 20.93], [5.28, 7.74, 22.16], [7.38, 6.04, 23.34], [5.27, 9.44, 24.56], [-3.17, 6.85, 2.45], [-1.06, 8.62, 3.72], [-3.17, 10.33, 4.91], [-1.06, 6.9, 6.13], [-3.17, 8.6, 7.33], [-1.05, 5.17, 8.54], [-3.15, 6.9, 9.76], [-1.1, 8.65, 11.02], [-2.92, 5.35, 12.11], [-1.08, 6.87, 13.53], [-2.92, 5.35, 14.96], [-1.1, 8.65, 16.05], [-3.15, 6.91, 17.31], [-1.04, 5.17, 18.52], [-3.17, 8.6, 19.74], [-1.06, 6.9, 20.94], [-3.17, 10.33, 22.16], [-1.06, 8.62, 23.35], [-3.17, 6.85, 24.62], [1.05, 1.68, 2.45], [3.16, 3.46, 3.72], [1.05, 5.16, 4.9], [3.16, 1.74, 6.15], [1.06, 3.43, 7.33], [3.17, 0.02, 8.59], [1.06, 1.72, 9.77], [3.16, 3.49, 11.06], [-1.1, 9.34, 13.53], [3.14, 1.46, 13.53], [0.78, 0.13, 14.92], [3.16, 3.49, 16.01], [1.06, 1.72, 17.3], [3.17, 0.02, 18.48], [1.06, 3.43, 19.74], [3.16, 1.75, 20.92], [1.05, 5.16, 22.17], [3.16, 3.46, 23.34], [1.05, 1.68, 24.62], [1.05, 6.85, 2.45], [3.16, 8.62, 3.73], [1.06, 10.33, 4.91], [3.17, 6.91, 6.14], [1.06, 8.61, 7.34], [3.16, 5.19, 8.58], [1.08, 6.9, 9.72], [3.17, 8.7, 11.17], [1.06, 5.17, 12.26], [3.21, 6.91, 13.53], [1.06, 5.17, 14.81], [3.17, 8.7, 15.9], [1.08, 6.9, 17.35], [3.16, 5.19, 18.49], [1.06, 8.61, 19.73], [3.17, 6.91, 20.92], [1.06, 10.33, 22.16], [3.16, 8.62, 23.34], [1.05, 6.85, 24.62], [5.27, 6.85, 2.45], [7.38, 8.62, 3.72], [5.27, 10.33, 4.91], [7.39, 6.91, 6.14], [5.28, 8.61, 7.34], [7.38, 5.16, 8.55], [5.23, 6.89, 9.73], [7.42, 8.66, 11.03], [5.32, 5.17, 12.25], [7.37, 6.79, 13.53], [5.32, 5.18, 14.82], [7.42, 8.66, 16.03], [5.23, 6.9, 17.33], [7.38, 5.16, 18.52], [5.28, 8.61, 19.73], [7.39, 6.91, 20.93], [5.27, 10.33, 22.16], [7.38, 8.62, 23.35], [5.27, 6.85, 24.62], [0.78, 0.12, 12.15]], "top_of_the_easiest_route_A": [[-3.16, 6.12, 0.0], [-1.06, 7.74, 1.36], [-1.06, 7.74, 25.71], [1.06, 0.95, 0.0], [3.16, 2.57, 1.36], [3.16, 2.57, 25.71], [1.06, 6.12, 0.0], [3.16, 7.74, 1.36], [3.16, 7.74, 25.71], [5.27, 6.12, 0.0], [7.38, 7.74, 1.36], [7.38, 7.74, 25.71], [-3.16, 8.68, 0.0], [-1.06, 10.3, 1.26], [-1.06, 10.3, 25.81], [1.06, 3.52, 0.0], [3.16, 5.14, 1.26], [3.16, 5.14, 25.81], [1.06, 8.68, 0.0], [3.16, 10.3, 1.26], [3.16, 10.3, 25.81], [5.27, 8.68, 0.0], [7.38, 10.3, 1.26], [7.38, 10.3, 25.81], [-3.16, 9.44, 2.5], [-1.06, 6.05, 3.73], [-3.16, 7.74, 4.89], [-1.04, 9.5, 6.12], [-3.17, 6.04, 7.33], [-1.05, 7.79, 8.59], [-3.13, 9.5, 9.74], [-1.07, 6.09, 11.01], [-3.16, 7.79, 12.17], [-1.09, 9.44, 13.53], [-3.16, 7.79, 14.89], [-1.07, 6.09, 16.06], [-3.13, 9.5, 17.33], [-1.05, 7.79, 18.48], [-3.17, 6.04, 19.73], [-1.04, 9.5, 20.94], [-3.16, 7.74, 22.18], [-1.06, 6.05, 23.34], [-3.16, 9.44, 24.56], [1.05, 4.27, 2.5], [3.17, 0.88, 3.71], [1.05, 2.57, 4.88], [3.17, 4.34, 6.14], [1.06, 0.8, 7.14], [3.23, 2.64, 8.53], [1.06, 4.36, 9.7], [3.19, 0.9, 10.95], [1.16, 2.45, 11.48], [3.24, 4.33, 13.53], [1.16, 2.45, 15.59], [3.19, 0.9, 16.11], [1.06, 4.36, 17.37], [3.23, 2.64, 18.54], [1.06, 0.8, 19.92], [3.17, 4.34, 20.92], [1.05, 2.57, 22.19], [3.17, 0.88, 23.36], [1.05, 4.27, 24.56], [1.05, 9.42, 2.47], [3.16, 6.05, 3.73], [1.05, 7.73, 4.89], [3.16, 9.5, 6.12], [1.05, 6.02, 7.34], [3.15, 7.78, 8.59], [1.05, 9.43, 9.77], [3.15, 6.1, 11.01], [1.05, 7.83, 12.17], [3.14, 9.47, 13.53], [1.05, 7.83, 14.9], [3.15, 6.11, 16.06], [1.05, 9.43, 17.29], [3.15, 7.79, 18.47], [1.05, 6.02, 19.73], [3.15, 9.5, 20.94], [1.05, 7.73, 22.17], [3.16, 6.05, 23.34], [1.05, 9.42, 24.6], [5.27, 9.44, 2.5], [7.37, 6.05, 3.72], [5.26, 7.74, 4.9], [7.37, 9.5, 6.15], [5.28, 6.04, 7.34], [7.31, 7.82, 8.55], [5.27, 9.49, 9.76], [7.36, 6.07, 10.97], [5.24, 7.81, 12.16], [7.16, 9.54, 13.53], [5.24, 7.81, 14.91], [7.36, 6.07, 16.1], [5.27, 9.49, 17.3], [7.31, 7.82, 18.52], [5.28, 6.04, 19.73], [7.37, 9.5, 20.92], [5.26, 7.74, 22.17], [7.37, 6.05, 23.35], [5.27, 9.44, 24.56], [-3.16, 6.85, 2.44], [-1.05, 8.62, 3.71], [-3.16, 10.34, 4.91], [-1.05, 6.91, 6.15], [-3.14, 8.63, 7.32], [-1.06, 5.2, 8.57], [-3.16, 6.91, 9.76], [-1.06, 8.68, 11.06], [-3.21, 5.25, 12.23], [-1.03, 6.89, 13.53], [-3.22, 5.26, 14.84], [-1.06, 8.68, 16.01], [-3.16, 6.92, 17.3], [-1.06, 5.2, 18.49], [-3.14, 8.63, 19.75], [-1.05, 6.91, 20.92], [-3.17, 10.34, 22.16], [-1.05, 8.62, 23.36], [-3.16, 6.85, 24.63], [1.05, 1.68, 2.44], [3.16, 3.46, 3.72], [1.05, 5.16, 4.91], [3.18, 1.75, 6.11], [1.05, 3.43, 7.32], [3.15, 0.03, 8.54], [1.05, 1.63, 9.43], [3.23, 3.53, 10.99], [1.03, 0.11, 12.25], [3.15, 1.74, 13.53], [1.03, 0.12, 14.82], [3.23, 3.53, 16.08], [1.04, 1.63, 17.64], [3.15, 0.03, 18.52], [1.05, 3.43, 19.75], [3.18, 1.75, 20.96], [1.05, 5.16, 22.16], [3.17, 3.46, 23.35], [1.05, 1.68, 24.63], [1.05, 6.84, 2.44], [3.16, 8.62, 3.72], [1.05, 10.32, 4.84], [3.16, 6.91, 6.15], [1.05, 8.59, 7.33], [3.18, 5.2, 8.57], [1.05, 6.9, 9.78], [3.15, 8.69, 11.06], [1.03, 5.25, 12.23], [3.12, 6.89, 13.53], [1.03, 5.25, 14.84], [3.15, 8.69, 16.01], [1.05, 6.9, 17.28], [3.18, 5.2, 18.5], [1.05, 8.59, 19.74], [3.16, 6.92, 20.92], [1.05, 10.32, 22.23], [3.16, 8.62, 23.35], [1.05, 6.84, 24.62], [5.27, 6.85, 2.44], [7.38, 8.63, 3.72], [5.27, 10.33, 4.91], [7.37, 6.92, 6.12], [5.25, 8.62, 7.33], [7.4, 5.2, 8.55], [5.26, 6.91, 9.77], [7.39, 8.66, 11.05], [5.26, 5.24, 12.23], [7.23, 6.84, 13.53], [5.26, 5.24, 14.83], [7.39, 8.66, 16.02], [5.26, 6.92, 17.3], [7.4, 5.2, 18.52], [5.24, 8.62, 19.74], [7.37, 6.92, 20.95], [5.27, 10.34, 22.16], [7.38, 8.63, 23.35], [5.27, 6.85, 24.63], [0.86, 3.06, 13.53]]}, "notes_on_the_results": {"doubts": ["For the Ru interstitial, at the boundary: its lowest form has an atom on another element's site, and might come apart."]}, "run_times": ["search for forms and paths on the learned potential PET-MAD (177 atoms): 5,273 s on 16 vCPUs (AMD EPYC).", "r²SCAN relaxations of forms, paths and saddles in our DFT code, 32 runs (129 to 177 atoms): 240 to 9,643 s each on 8 vCPUs (AMD EPYC, Intel Xeon).", "search for forms and paths on the learned potential PET-MAD, 16 runs (129 to 177 atoms): 3 to 1,814 s each on 8 vCPUs (AMD EPYC, Intel Xeon).", "r²SCAN single point, with a search for lower electronic states, in our DFT code, 12 runs (177 atoms): 100 to 160 s each on one H100.", "PBEsol stresses of the perfect crystal, for its lattice, in our DFT code (2 atoms): 5 s on 16 vCPUs (AMD EPYC).", "PBEsol single point, with a search for lower electronic states, in our DFT code, 5 runs (176 to 177 atoms): 19 to 28 s each on one H100.", "RPBE stresses of the perfect crystal, for its lattice, in our DFT code (2 atoms): 5 s on 16 vCPUs (AMD EPYC).", "RPBE single point, with a search for lower electronic states, in our DFT code, 4 runs (177 atoms): 20 to 28 s each on one H100.", "r²SCAN single point, with a search for lower electronic states, in our DFT code, 4 runs (128 to 176 atoms): 28 to 91 s each on one H200.", "RPBE single point, with a search for lower electronic states, in our DFT code, 4 runs (128 to 176 atoms): 17 to 20 s each on one H200.", "PBEsol single point, with a search for lower electronic states, in our DFT code, 3 runs (128 to 129 atoms): 17 to 22 s each on one H200."]}